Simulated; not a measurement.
{"formula": "Lu2ZnO4", "space_group": "C2/m", "property": "dielectric response", "method": {"name": "r²SCAN perturbation theory, at 0 K", "program": "dft", "known_error": "In our tests against measurements, in r²SCAN, electronic permittivities of main-group and closed-shell compounds were typically 4% too high (65 crystals), and static ones under 20 were 4% off (85, mostly measured at room temperature)."}, "notes": ["The indices and the reflectance, at normal incidence, hold well below the gap and above the vibrations, and the polarisability is by Clausius and Mossotti's relation. A single permittivity is a mean over directions, and the single index and the reflectance follow from the mean electronic permittivity. The principal indices are listed lowest first, and the birefringence is their spread.", "Tensors have x along a and y in the plane of a and b, and a Born tensor is that of the atom at its site's listed position, with a row for each direction of the field. An element's sites are numbered in the structure's order.", "The listed frequencies are harmonic, at Γ and transverse, with each degenerate set given once. Stability away from Γ wasn't calculated.", "The remaining notes are on the crystal's structure and ground state.", "The gap in r²SCAN is typically 20 to 30% too narrow, by our tests."], "caution": "The crystal's structure or ground state is in some doubt; see the notes after the results.", "structure": {"cell": {"a": 13.191, "b": 3.449, "c": 9.628, "beta": 121.97}, "sites": [["Lu", "4i", 0.1124, 0, 0.4523], ["Lu", "4i", 0.3426, 0, 0.1866], ["Zn", "4i", 0.3508, 0, 0.7909], ["O", "4i", 0.0823, 0, 0.654], ["O", "4i", 0.2536, 0, 0.3692], ["O", "4i", 0.3001, 0, 0.9357], ["O", "4i", 0.4573, 0, 0.721]], "relaxed_in": "r²SCAN", "starting_structure": "a guess, made by putting other elements into a structure that a learned potential had relaxed, and scaling its cell"}, "values": {"static_permittivity": 14.5, "electronic_permittivity": 3.88, "ionic_permittivity": 10.6, "refractive_index": 1.97, "principal_refractive_indices": [1.937, 1.973, 2.0], "birefringence": 0.063, "reflectance_below_the_gap": 0.107, "electronic_polarisability_Å3_per_formula_unit": 10.9, "static_permittivity_tensor": [[12.2, 0, 0.7], [0, 19.1, 0], [0.7, 0, 12.2]], "electronic_permittivity_tensor": [[3.9, 0, -0.12], [0, 3.89, 0], [-0.12, 0, 3.85]], "born_charges_e": [{"site": "Lu1", "mean": 3.48, "tensor": [[3.71, 0, -0.15], [0, 3.48, 0], [0.03, 0, 3.26]]}, {"site": "Lu2", "mean": 3.63, "tensor": [[3.18, 0, 0.21], [0, 3.69, 0], [0.15, 0, 4.01]]}, {"site": "Zn", "mean": 1.93, "tensor": [[2.18, 0, -0.34], [0, 1.83, 0], [-0.4, 0, 1.8]]}, {"site": "O1", "mean": -2.38, "tensor": [[-2.49, 0, -0.02], [0, -2.33, 0], [-0.13, 0, -2.31]]}, {"site": "O2", "mean": -2.38, "tensor": [[-2.34, 0, 0.13], [0, -2.7, 0], [0.15, 0, -2.09]]}, {"site": "O3", "mean": -2.18, "tensor": [[-1.78, 0, 0.24], [0, -1.86, 0], [0.51, 0, -2.88]]}, {"site": "O4", "mean": -2.12, "tensor": [[-2.46, 0, -0.06], [0, -2.11, 0], [-0.31, 0, -1.78]]}], "infrared_active_frequencies_cm-1": [85, 102, 108, 132, 174, 224, 240, 267, 270, 308, 331, 398, 407, 472, 523, 543, 644, 689], "permittivity_that_each_adds": [1.11, 0.21, 0.35, 0.05, 0.55, 2.15, 1.0, 1.12, 1.6, 0.54, 0.99, 0.24, 0.15, 0.1, 0.25, 0.06, 0.01, 0.15], "other_optical_frequencies_cm-1": [58, 82, 92, 95, 107, 132, 179, 200, 229, 269, 285, 318, 332, 356, 377, 447, 459, 479, 625, 649, 710], "highest_polar_longitudinal_frequency_cm-1": 753}, "ground_state": {"method": "r²SCAN", "program": "dft", "energy_above_hull_meV_per_atom": 79, "magnetic_order": "none"}, "notes_on_the_results": {"notes": ["Of the 10.6 that the ions add to the mean permittivity, 2.15 comes from the vibration at 224 cm⁻¹ (kinetic energy 89% O and 10% Lu), 1.60 from that at 270 cm⁻¹ (86% O and 14% Lu) and 1.12 from that at 267 cm⁻¹ (95% O). The lowest vibration that adds 0.1 or more is at 85 cm⁻¹ (83% Zn and 15% Lu), and adds 1.11. The polar vibrations' mean frequency, weighted by what each adds and taken over inverse squares, is 176 cm⁻¹.", "The lowest optical vibration's kinetic energy is 50% Zn and 45% Lu, and the highest one's 89% O and 11% Zn.", "The structure's symmetry forbids piezoelectricity.", "The remaining notes are on the crystal's structure and ground state.", "The crystal's relaxation moved far from the starting structure."]}, "run_times": {"this_property": ["r²SCAN DFPT Γ-point phonons, permittivity and Born charges with their ground state (14 atoms, 54 k-points, further k-points of its own for the field's response): 48 s on 16 vCPUs (AMD EPYC)."]}}